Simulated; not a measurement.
{"subject": "Diffusion of H along the coincidence interface of Cu(111) with O-terminated α-quartz SiO2(0001)", "series": ["Solutes and the host's own atoms diffusing along the coincidence interface of Cu(111) with O-terminated α-quartz SiO2(0001), in which the moving element changes", "Diffusion of H along interfaces of Cu (fcc), in which the liner or cap changes"], "method": "Plane-wave PAW r²SCAN, at a cutoff of 540 eV, with no spin–orbit coupling, zero-point energy, tunnelling or entropy. The periodic cell has 138 sites and one defect, 8.8 Å from its images. Its size is fixed, as are the atoms at its second interface, 14.3 Å away through the Cu and 10.8 Å on the other side. The perfect crystal's cell has 108 sites, and meshes that are about as dense. A learned potential proposed the defect's forms and the hops between them, some of several atoms at once, from 4.5 Å into the Cu, where heights are negative, to 1.0 Å beyond the interface. The guest wasn't tried on the sites of the SiO2 or inside that, where it may lie lower. An optimiser of ours then relaxed on r²SCAN's forces the forms that might be lowest, and the forms and saddles of the lowest routes, aiming at 0.03 eV/Å, on 6 k-points and with a Gaussian smearing of 0.25 eV. Those runs had no spin. Hops in which atoms pass from site to site in a ring round the cell were left out. Each relaxed hop was traced from end to end, in steps that move no atom by more than about 0.7 Å, so a short one may have no points but its ends and its top. No frequencies were calculated. Each energy is a single point on 36 k-points, with a search for lower electronic states, extrapolated from a smearing of 0.15 eV. There the program solves a few k-points and interpolates to the rest, and the search's trials take a coarser mesh. The other methods are such single points on r²SCAN's deciding structures, on 36 k-points, scaled to their own volume of Cu: PBEsol (510 eV, lengths × 0.9964) and RPBE (510 eV, lengths × 1.0269). Lengths, charges and moments are r²SCAN's. A route is a chain of hops that carries H on without end, at least partly along the named direction, and its migration barrier is its highest point over that defect's lowest form. Each activation energy counts from the lowest state in its own cell, so where the interface binds the mover it can have a higher one than the crystal and still carry more. An activation energy adds the cost of forming that defect from the lowest state of H in the same cell, with the host's atoms taken from or given to the perfect crystal. H was made to travel only as an interstitial.", "known_errors": "In random cases without a gap, a second search, twice as hard and on another potential, changed the easiest direction's value by 0.03 eV on average (2% of the mean value), and by over 0.1 eV in 4 of 32, and the other direction's by 0.02 eV on average (1% of the mean value), and by over 0.1 eV in 3 of 32. In tests, mostly of metals' grain boundaries, a new search in a cell of about twice the area changed the easiest direction's value by 0.15 eV on average (8% of the mean value), and by over 0.1 eV in 7 of 12, and the other direction's by 0.13 eV on average (6% of the mean value), and by over 0.1 eV in 3 of 11. One ordered boundary or interface at 0 K isn't a real one, which is more disordered and has many routes.", "lab_check": "This sort missed its lab check, of activation energies along wires' interfaces. Differences between liners or caps were off by 0.39 eV, or 128% of their measured size. Real liners and caps are often amorphous, and ours are crystals.", "clean_interface": {"method": "r²SCAN", "surface_cells_of_wire_and_partner": [4, 1], "angle_between_their_shortest_lattice_vectors_deg": 0.0, "wire_strain_percent": 0, "partner_principal_strains_percent": [2.8, 2.8], "wire_thickness_A": 14.3, "partner_thickness_A": 10.9, "wire_atoms_in_a_full_layer": 12, "wire_atoms_added_at_the_interface": 3, "wires_outer_layers": [{"atoms": 3, "spacing_from_the_partners_first_layer_A": 0.12}, {"atoms": 12, "spacing_from_the_partners_first_layer_A": 2.1}], "pairs_across_the_interface": {"Cu-O": {"shortest_A": 1.81, "within_2.38_A": {"pairs_per_nm2": 18.1, "mean_A": 1.93}}, "Cu-Si": {"shortest_A": 2.73, "within_2.92_A": {"pairs_per_nm2": 9.0, "mean_A": 2.76}}}, "work_of_separation_J_m2": 4.25, "parted_face": "The faces keep the interface's own arrangement or number of atoms, so they aren't both perfect.", "work_of_adhesion_against_a_perfect_face_J_m2": 3.77, "work_of_parting_one_layer_within_the_wire_J_m2": 3.17, "bonds_that_the_partners_bare_face_formed_A": {"O-O": [1.61, 1.61, 1.61]}, "found_by": "learned potentials' searches over translations and the number of the wire's atoms, with the lowest forms relaxed in r²SCAN. The orientation and termination were chosen, and the interface was kept sharp."}, "in_the_perfect_crystal": [{"defect": "H on a site", "searched": {"PET-MAD": {"starts": 5, "forms": 1}, "r²SCAN": {"forms": 1}}, "forms": [{"form": "A", "H": {"neighbours_A": {"Cu": [1.69, 1.69, 1.69]}, "next_atom_beyond_those_A": 2.79, "Voronoi_volume_A3": 10.0, "from_the_nearest_Cu_site_A": 1.2, "Bader_charge_e": -0.24}, "over_the_lowest_form_eV": {"r²SCAN": 0.0}}], "lowest_form_over_the_lowest_state_of_H_here_eV": {"r²SCAN": 0.96, "PBEsol": 1.08, "RPBE": 0.85}}, {"defect": "H as an interstitial", "searched": {"PET-MAD": {"starts": 23, "forms": 2, "paths": 8}, "r²SCAN": {"forms": 2, "paths": 1}}, "forms": [{"form": "A", "H": {"neighbours_A": {"Cu": [1.83, 1.83, 1.83, 1.83, 1.83, 1.83]}, "next_atom_beyond_those_A": 3.11, "Voronoi_volume_A3": 6.1, "Bader_charge_e": -0.28}, "over_the_lowest_form_eV": {"r²SCAN": 0.0}}, {"form": "B", "H": {"neighbours_A": {"Cu": [1.64, 1.64, 1.64, 1.64]}, "next_atom_beyond_those_A": 2.98, "Voronoi_volume_A3": 7.0, "Bader_charge_e": -0.3}, "over_the_lowest_form_eV": {"r²SCAN": 0.21}}], "lowest_form_over_the_lowest_state_of_H_here_eV": {"r²SCAN": 0.0, "PBEsol": 0.0, "RPBE": 0.0}, "main_hops": [{"hop": 1, "between_forms": ["A", "B"], "atoms_that_move_A": [["H", 1.54]], "H_at_the_top": {"neighbours_A": {"Cu": [1.59, 1.59, 1.59]}, "next_atom_beyond_those_A": 2.13, "Voronoi_volume_A3": 6.9, "Bader_charge_e": -0.27}, "top_over_its_two_ends_eV": {"r²SCAN": [0.36, 0.15]}, "top_over_the_lowest_form_eV": {"r²SCAN": 0.36}}], "lowest_route_in_any_direction": {"hops_in_a_repeat": 2, "repeat_A": 2.53, "highest_hop": 1, "migration_barrier_eV": {"r²SCAN": 0.36, "PBEsol": 0.4, "RPBE": 0.31}}}], "at_the_interface": [{"defect": "H on a site", "searched": {"PET-MAD": {"starts": 25, "forms": 12}, "r²SCAN": {"forms": 3}}, "forms": [{"form": "A", "H": {"height_A": 1.15, "neighbours_A": {"O": [1.0]}, "next_atom_beyond_those_A": 1.55, "Voronoi_volume_A3": 11.4, "from_the_nearest_Cu_site_A": 2.38, "Bader_charge_e": 0.67}, "over_the_lowest_form_eV": {"r²SCAN": 0.0}}, {"form": "B", "H": {"height_A": 1.0, "neighbours_A": {"O": [0.99]}, "next_atom_beyond_those_A": 1.78, "Voronoi_volume_A3": 10.6, "from_the_nearest_Cu_site_A": 0.54, "Bader_charge_e": 0.65}, "over_the_lowest_form_eV": {"r²SCAN": 0.12}}], "lowest_form_over_the_lowest_state_of_H_here_eV": {"r²SCAN": 0.0, "PBEsol": 0.0, "RPBE": 0.0}}, {"defect": "H as an interstitial", "searched": {"PET-MAD": {"starts": 138, "forms": 32, "paths": 562}, "r²SCAN": {"forms": 7, "paths": 6, "further_tops_looked_at": 13}}, "forms": [{"form": "A", "H": {"height_A": 1.27, "neighbours_A": {"O": [1.07, 1.35]}, "next_atom_beyond_those_A": 2.52, "Voronoi_volume_A3": 11.3, "Bader_charge_e": 0.68}, "over_the_lowest_form_eV": {"r²SCAN": 0.0}}, {"form": "B", "H": {"height_A": -0.38, "neighbours_A": {"Cu": [1.65, 1.66, 1.83]}, "next_atom_beyond_those_A": 2.58, "Voronoi_volume_A3": 10.8, "Bader_charge_e": -0.28}, "over_the_lowest_form_eV": {"r²SCAN": 0.43}}, {"form": "C", "H": {"height_A": -2.05, "neighbours_A": {"Cu": [1.74, 1.75, 1.76, 1.83, 2.0, 2.02]}, "next_atom_beyond_those_A": 2.93, "Voronoi_volume_A3": 6.3, "Bader_charge_e": -0.27}, "over_the_lowest_form_eV": {"r²SCAN": 0.89}}, {"form": "D", "H": {"height_A": -2.04, "neighbours_A": {"Cu": [1.73, 1.75, 1.75, 1.83, 1.98, 2.03]}, "next_atom_beyond_those_A": 2.95, "Voronoi_volume_A3": 6.3, "Bader_charge_e": -0.27}, "over_the_lowest_form_eV": {"r²SCAN": 0.9}}, {"form": "E", "H": {"height_A": -1.53, "neighbours_A": {"Cu": [1.61, 1.62, 1.64, 1.75]}, "next_atom_beyond_those_A": 2.76, "Voronoi_volume_A3": 7.2, "Bader_charge_e": -0.31}, "over_the_lowest_form_eV": {"r²SCAN": 0.93}}, {"form": "F", "H": {"height_A": -1.57, "neighbours_A": {"Cu": [1.62, 1.63, 1.65, 1.72]}, "next_atom_beyond_those_A": 2.78, "Voronoi_volume_A3": 7.2, "Bader_charge_e": -0.31}, "over_the_lowest_form_eV": {"r²SCAN": 0.94}}], "lowest_form_over_the_lowest_state_of_H_here_eV": {"r²SCAN": 0.32, "PBEsol": 0.41, "RPBE": 0.24}, "main_hops": [{"hop": 1, "between_forms": ["E", "B"], "atoms_that_move_A": [["H", 2.59]], "H_at_the_top": {"height_A": -1.07, "neighbours_A": {"Cu": [1.57, 1.58, 1.63]}, "next_atom_beyond_those_A": 2.18, "Voronoi_volume_A3": 7.9, "Bader_charge_e": -0.28}, "top_over_its_two_ends_eV": {"r²SCAN": [0.04, 0.54]}, "top_over_the_lowest_form_eV": {"r²SCAN": 0.97}}, {"hop": 2, "between_forms": ["F", "B"], "atoms_that_move_A": [["H", 2.59]], "H_at_the_top": {"height_A": -0.89, "neighbours_A": {"Cu": [1.56, 1.58, 1.66]}, "next_atom_beyond_those_A": 2.36, "Voronoi_volume_A3": 8.1, "Bader_charge_e": -0.27}, "top_over_its_two_ends_eV": {"r²SCAN": [0.09, 0.61]}, "top_over_the_lowest_form_eV": {"r²SCAN": 1.03}}, {"hop": 3, "between_forms": ["D", "B"], "atoms_that_move_A": [["H", 2.34]], "H_at_the_top": {"height_A": -1.26, "neighbours_A": {"Cu": [1.57, 1.57, 1.61]}, "next_atom_beyond_those_A": 2.46, "Voronoi_volume_A3": 7.8, "Bader_charge_e": -0.27}, "top_over_its_two_ends_eV": {"r²SCAN": [0.15, 0.63]}, "top_over_the_lowest_form_eV": {"r²SCAN": 1.05}}, {"hop": 4, "between_forms": ["C", "B"], "atoms_that_move_A": [["H", 2.38]], "H_at_the_top": {"height_A": -1.17, "neighbours_A": {"Cu": [1.57, 1.57, 1.61]}, "next_atom_beyond_those_A": 2.53, "Voronoi_volume_A3": 8.0, "Bader_charge_e": -0.27}, "top_over_its_two_ends_eV": {"r²SCAN": [0.17, 0.63]}, "top_over_the_lowest_form_eV": {"r²SCAN": 1.06}}, {"hop": 5, "between_forms": ["C", "F"], "atoms_that_move_A": [["H", 1.38]], "H_at_the_top": {"height_A": -1.81, "neighbours_A": {"Cu": [1.6, 1.61, 1.66]}, "next_atom_beyond_those_A": 2.13, "Voronoi_volume_A3": 7.0, "Bader_charge_e": -0.27}, "top_over_its_two_ends_eV": {"r²SCAN": [0.2, 0.14]}, "top_over_the_lowest_form_eV": {"r²SCAN": 1.09}}, {"hop": 6, "between_forms": ["D", "E"], "atoms_that_move_A": [["H", 1.44]], "H_at_the_top": {"height_A": -1.84, "neighbours_A": {"Cu": [1.59, 1.6, 1.65]}, "next_atom_beyond_those_A": 2.13, "Voronoi_volume_A3": 6.9, "Bader_charge_e": -0.27}, "top_over_its_two_ends_eV": {"r²SCAN": [0.21, 0.18]}, "top_over_the_lowest_form_eV": {"r²SCAN": 1.12}}], "lowest_route_along_[-101]": {"hops_in_a_repeat": 3, "repeat_A": {"[-101]": 5.06, "[1-21]": 0.0}, "highest_hop": 5, "migration_barrier_eV": {"r²SCAN": 1.09, "PBEsol": 1.16, "RPBE": 1.13}}, "lowest_route_along_[1-21]": {"hops_in_a_repeat": 3, "repeat_A": {"[-101]": 2.53, "[1-21]": 4.38}, "highest_hop": 6, "migration_barrier_eV": {"r²SCAN": 1.12, "PBEsol": 1.18, "RPBE": 1.15}}}], "result": {"in the perfect crystal": {"carried_in_r²SCAN_by": "H as an interstitial", "activation_energy_eV": {"r²SCAN": 0.36, "PBEsol": 0.4, "RPBE": 0.31}}, "along [-101]": {"carried_in_r²SCAN_by": "H as an interstitial", "activation_energy_eV": {"r²SCAN": 1.4, "PBEsol": 1.57, "RPBE": 1.38}}, "along [1-21]": {"carried_in_r²SCAN_by": "H as an interstitial", "activation_energy_eV": {"r²SCAN": 1.43, "PBEsol": 1.58, "RPBE": 1.39}}, "segregation_energy_eV_negative_if_bound": {"r²SCAN": -1.19, "PBEsol": -1.3, "RPBE": -1.19}, "easiest_top_over_the_lowest_state_in_the_perfect_crystal_eV": {"r²SCAN": 0.21, "PBEsol": 0.27, "RPBE": 0.19}, "easiest_direction_less_the_perfect_crystal_eV": {"r²SCAN": 1.04, "PBEsol": 1.16, "RPBE": 1.07}, "agreement": "The methods agree on the sign. In r²SCAN, PBEsol and RPBE the activation energy is higher along the interface. They span 0.12 eV, or 10% of the largest.", "with_the_segregation_energy_counted": {"about": "That difference plus the segregation energy is the change in the activation energy of the flux of H, while it's dilute and in equilibrium with the perfect crystal. A strongly bound one soon fills its sites, and then gains less.", "easiest_direction_less_the_perfect_crystal_eV": {"r²SCAN": -0.15, "PBEsol": -0.14, "RPBE": -0.12}, "agreement": "The methods agree on the sign. In r²SCAN, PBEsol and RPBE that flux has a lower activation energy along the interface. They span 0.03 eV, or 20% of the largest."}, "log10_rates": {"about": "The common logarithm of (kT/h) exp(−E/kT), per second, with that activation energy as E. The prefactor is assumed, and entropies and correlation are left out, so it may be off by a few powers of ten.", "at_100_C": {"easiest direction": {"r²SCAN": -6.0, "PBEsol": -8.3, "RPBE": -5.7, "spread": 2.6}, "perfect crystal": {"r²SCAN": 8.0, "PBEsol": 7.5, "RPBE": 8.7, "spread": 1.2}}, "at_400_C": {"easiest direction": {"r²SCAN": 2.7, "PBEsol": 1.4, "RPBE": 2.8, "spread": 1.4}, "perfect crystal": {"r²SCAN": 10.5, "PBEsol": 10.2, "RPBE": 10.8, "spread": 0.6}}}}, "structures": {"of": "H as an interstitial, at the interface, relaxed in r²SCAN", "cell_A": [[7.585, 4.3792, 0.0], [-7.585, 4.3792, 0.0], [0.9284, 1.6236, 25.1475]], "interface_at_z_A": 12.57, "symbols": "Cu Cu Cu Cu Cu Cu Cu Cu Cu Cu Cu Cu Si Si Si O O O O O O Cu Cu Cu Cu Cu Cu Cu Cu Cu Cu Cu Cu Cu Cu Cu Cu Cu Cu Cu Cu Cu Cu Cu Cu Cu Cu Cu Cu Cu Cu Cu Cu Cu Cu Cu Cu Cu Cu Cu Cu Cu Cu Cu Cu Cu Cu Cu Cu Cu Cu Cu Cu Cu Cu Cu Cu Cu Cu Cu Cu Cu Cu Cu Cu Cu Cu Cu Cu Cu Cu Cu Cu O O O O O O Si Si Si O O O O O O Si Si Si O O O O O O Si Si Si O O O O O O Si Si Si O O O O O O Cu Cu Cu H", "lowest_form_A": [[5.28, -0.58, 23.81], [3.96, 1.52, 24.16], [1.36, 1.56, 24.25], [7.8, -0.66, 24.17], [6.41, 1.56, 24.25], [2.75, 3.8, 23.81], [1.43, 5.9, 24.16], [7.81, 3.8, 23.81], [5.28, 3.72, 24.17], [3.88, 5.94, 24.25], [2.75, 8.1, 24.17], [6.49, 5.9, 24.16], [4.91, 5.27, 21.64], [2.38, 0.89, 21.64], [7.44, 0.89, 21.64], [4.43, 3.96, 22.44], [1.9, 8.34, 22.44], [6.96, -0.42, 22.44], [2.57, 2.06, 22.78], [7.63, 2.06, 22.78], [5.1, 6.44, 22.78], [5.53, -2.97, 1.0], [4.26, -0.81, 0.98], [1.75, -0.8, 1.07], [0.5, 1.43, 1.02], [6.81, -0.8, 1.07], [3.0, 1.41, 1.0], [1.73, 3.57, 0.98], [0.48, 5.79, 1.0], [5.56, 1.43, 1.01], [4.28, 3.58, 1.07], [3.03, 5.8, 1.01], [6.79, 3.57, 0.98], [6.8, 5.06, 3.06], [5.52, -1.51, 3.08], [3.02, 7.25, 3.1], [1.74, 0.69, 3.07], [0.48, 2.87, 3.1], [4.27, 0.68, 3.06], [3.0, 2.87, 3.07], [1.74, 5.06, 3.06], [6.8, 0.69, 3.08], [5.54, 2.87, 3.09], [4.27, 5.06, 3.08], [0.47, 7.25, 3.08], [0.47, 8.72, 5.13], [6.79, -2.23, 5.13], [4.27, 6.52, 5.15], [3.0, -0.04, 5.14], [1.74, 2.15, 5.14], [5.52, -0.04, 5.13], [4.26, 2.15, 5.12], [3.0, 4.34, 5.13], [0.47, 4.34, 5.14], [6.8, 2.15, 5.15], [5.53, 4.34, 5.14], [1.73, 6.52, 5.13], [1.73, 7.99, 7.18], [0.46, 1.43, 7.18], [5.53, 5.8, 7.23], [4.26, -0.78, 7.2], [2.99, 1.42, 7.2], [6.78, -0.76, 7.19], [5.52, 1.42, 7.17], [4.25, 3.62, 7.17], [1.72, 3.62, 7.2], [0.46, 5.81, 7.22], [6.8, 3.63, 7.21], [2.99, 5.8, 7.18], [2.98, 7.25, 9.23], [1.7, 0.69, 9.23], [6.8, 5.1, 9.31], [5.54, -1.48, 9.32], [4.26, 0.69, 9.24], [0.43, 2.89, 9.23], [6.74, 0.69, 9.23], [5.52, 2.9, 9.19], [2.98, 2.9, 9.23], [1.73, 5.1, 9.29], [0.49, 7.28, 9.31], [4.23, 5.07, 9.23], [4.23, 6.5, 11.21], [2.94, -0.01, 11.18], [0.43, 8.71, 11.43], [6.76, -2.2, 11.48], [5.47, -0.01, 11.41], [1.71, 2.13, 11.19], [0.41, 4.37, 11.2], [6.75, 2.14, 11.2], [4.25, 2.18, 11.23], [2.95, 4.3, 11.36], [1.72, 6.52, 11.44], [5.47, 4.36, 11.2], [2.7, 4.03, 13.59], [7.74, 4.18, 13.44], [5.0, -0.02, 13.39], [4.55, 2.54, 13.92], [2.07, 6.58, 13.47], [7.04, -2.03, 13.56], [4.92, 1.07, 14.56], [2.47, 5.39, 14.48], [7.5, 5.44, 14.43], [3.86, 5.77, 15.2], [1.31, 1.41, 15.19], [6.38, 1.32, 15.2], [3.82, 0.64, 15.65], [1.32, 5.07, 15.58], [6.38, 5.04, 15.55], [4.97, 5.31, 16.3], [2.37, 0.95, 16.33], [7.49, 0.92, 16.31], [4.47, 3.93, 16.97], [1.89, 8.33, 16.99], [7.04, -0.46, 17.0], [2.54, 2.15, 17.38], [7.6, 2.11, 17.38], [5.12, 6.49, 17.37], [3.5, 3.24, 18.08], [0.94, 7.61, 18.1], [6.05, -1.15, 18.09], [2.56, 4.38, 18.72], [7.57, 4.35, 18.74], [5.09, -0.02, 18.72], [4.44, 2.52, 19.17], [1.9, 6.9, 19.18], [6.96, -1.86, 19.2], [4.92, 1.13, 19.86], [2.39, 5.52, 19.86], [7.44, 5.51, 19.87], [3.83, 5.77, 20.54], [1.3, 1.37, 20.54], [6.36, 1.38, 20.54], [3.81, 0.64, 20.92], [1.29, 5.02, 20.92], [6.35, 5.02, 20.94], [6.15, 3.29, 13.28], [3.53, 7.67, 13.28], [1.04, 3.25, 13.28], [-3.91, 7.52, 13.84]], "top_of_the_easiest_route_A": [[5.28, -0.58, 23.81], [3.96, 1.52, 24.16], [1.36, 1.56, 24.25], [7.8, -0.66, 24.17], [6.41, 1.56, 24.25], [2.75, 3.8, 23.81], [1.43, 5.9, 24.16], [7.81, 3.8, 23.81], [5.28, 3.72, 24.17], [3.88, 5.94, 24.25], [2.75, 8.1, 24.17], [6.49, 5.9, 24.16], [4.91, 5.27, 21.64], [2.38, 0.89, 21.64], [7.44, 0.89, 21.64], [4.43, 3.96, 22.44], [1.9, 8.34, 22.44], [6.96, -0.42, 22.44], [2.57, 2.06, 22.78], [7.63, 2.06, 22.78], [5.1, 6.44, 22.78], [5.53, -2.98, 1.01], [4.26, -0.82, 0.99], [1.75, -0.8, 1.07], [0.5, 1.42, 1.02], [6.81, -0.8, 1.07], [3.0, 1.4, 1.01], [1.73, 3.56, 0.98], [0.48, 5.78, 1.0], [5.56, 1.42, 1.02], [4.28, 3.58, 1.07], [3.03, 5.8, 1.02], [6.79, 3.56, 0.99], [6.8, 5.05, 3.07], [5.53, -1.52, 3.08], [3.02, 7.24, 3.1], [1.75, 0.68, 3.09], [0.49, 2.86, 3.1], [4.27, 0.67, 3.07], [3.0, 2.86, 3.08], [1.74, 5.05, 3.07], [6.8, 0.68, 3.08], [5.54, 2.86, 3.11], [4.27, 5.06, 3.08], [0.47, 7.24, 3.08], [0.47, 8.7, 5.14], [6.79, -2.24, 5.14], [4.27, 6.52, 5.15], [3.0, -0.05, 5.16], [1.74, 2.13, 5.16], [5.53, -0.05, 5.14], [4.26, 2.14, 5.14], [3.0, 4.33, 5.14], [0.47, 4.33, 5.15], [6.8, 2.14, 5.16], [5.53, 4.33, 5.15], [1.73, 6.52, 5.14], [1.73, 7.97, 7.2], [0.47, 1.4, 7.2], [5.53, 5.8, 7.23], [4.27, -0.78, 7.22], [3.0, 1.41, 7.23], [6.79, -0.78, 7.2], [5.52, 1.41, 7.2], [4.25, 3.6, 7.2], [1.74, 3.59, 7.22], [0.46, 5.8, 7.22], [6.79, 3.6, 7.23], [3.0, 5.79, 7.19], [2.98, 7.26, 9.23], [1.7, 0.67, 9.26], [6.8, 5.08, 9.31], [5.54, -1.5, 9.32], [4.27, 0.69, 9.31], [0.45, 2.86, 9.24], [6.75, 0.67, 9.26], [5.5, 2.86, 9.24], [3.02, 2.87, 9.32], [1.73, 5.06, 9.22], [0.48, 7.27, 9.33], [4.25, 5.05, 9.24], [4.23, 6.49, 11.23], [2.96, -0.02, 11.22], [0.42, 8.73, 11.42], [6.78, -2.21, 11.46], [5.5, -0.07, 11.44], [1.71, 2.11, 11.22], [0.45, 4.36, 11.21], [6.75, 2.12, 11.22], [4.26, 2.13, 11.45], [3.02, 4.23, 11.53], [1.66, 6.64, 11.6], [5.49, 4.35, 11.22], [2.62, 4.16, 13.5], [7.66, 4.17, 13.42], [5.14, -0.24, 13.43], [4.55, 2.3, 13.49], [2.0, 6.71, 13.58], [7.09, -2.05, 13.49], [4.93, 1.03, 14.41], [2.4, 5.42, 14.47], [7.46, 5.43, 14.41], [3.78, 5.79, 15.24], [1.25, 1.4, 15.19], [6.31, 1.38, 15.2], [3.78, 0.67, 15.49], [1.25, 5.05, 15.55], [6.31, 5.07, 15.49], [4.92, 5.32, 16.29], [2.38, 0.94, 16.26], [7.43, 0.94, 16.28], [4.47, 3.93, 16.97], [1.92, 8.32, 16.96], [6.97, -0.44, 16.98], [2.57, 2.12, 17.34], [7.6, 2.14, 17.35], [5.11, 6.48, 17.38], [3.5, 3.22, 18.06], [0.97, 7.61, 18.06], [6.03, -1.15, 18.08], [2.55, 4.34, 18.73], [7.61, 4.35, 18.73], [5.07, -0.04, 18.74], [4.44, 2.5, 19.16], [1.91, 6.88, 19.14], [6.98, -1.86, 19.17], [4.92, 1.12, 19.86], [2.39, 5.5, 19.85], [7.45, 5.51, 19.86], [3.82, 5.76, 20.54], [1.3, 1.38, 20.54], [6.35, 1.38, 20.54], [3.82, 0.65, 20.93], [1.28, 5.03, 20.92], [6.34, 5.03, 20.92], [6.1, 3.25, 13.32], [3.56, 7.62, 13.33], [1.06, 3.26, 13.32], [2.25, 5.41, 10.76]]}, "run_times": ["search for forms and paths on the learned potential PET-MAD, 14 runs (108 to 139 atoms): 2 to 1,193 s each on 8 vCPUs (AMD EPYC, Intel Xeon).", "search for forms and paths on the learned potential PET-MAD, 2 runs (138 to 139 atoms): 2 to 9,323 s each on 16 vCPUs (AMD EPYC, Intel Xeon).", "force constants on the learned potential PET-MAD, from which DFT's optimiser starts, 8 runs (138 to 139 atoms): 46 to 159 s each on 8 vCPUs (AMD EPYC, Intel Xeon).", "r²SCAN relaxations of forms, paths and saddles in the DFT code, 11 runs (138 to 139 atoms): 23 to 153 s each on one H100.", "r²SCAN single point, with a search for lower electronic states, in the DFT code, 18 runs (108 to 139 atoms): 39 to 53 s each on one H100.", "PBEsol stresses of the perfect crystal, for its lattice, in the DFT code (1 atoms): 4 s on 16 vCPUs (AMD EPYC).", "PBEsol single point, with a search for lower electronic states, in the DFT code, 9 runs (108 to 139 atoms): 23 to 30 s each on one H100.", "RPBE stresses of the perfect crystal, for its lattice, in the DFT code (1 atoms): 5 s on 16 vCPUs (AMD EPYC).", "RPBE single point, with a search for lower electronic states, in the DFT code, 9 runs (108 to 139 atoms): 25 to 33 s each on one H100.", "r²SCAN single point, with a search for lower electronic states, in the DFT code (138 atoms): 46 s on one H200.", "PBEsol single point, with a search for lower electronic states, in the DFT code (138 atoms): 27 s on one H200.", "RPBE single point, with a search for lower electronic states, in the DFT code (138 atoms): 26 s on one H200.", "r²SCAN relaxations of forms, paths and saddles in the DFT code, 4 runs (108 to 109 atoms): 122 to 350 s each on 8 vCPUs (AMD EPYC, AMD EPYC 9755, Intel Xeon).", "r²SCAN single point, with a search for lower electronic states, in the DFT code (108 atoms): 441 s on 16 vCPUs (AMD EPYC).", "PBEsol single point, with a search for lower electronic states, in the DFT code (108 atoms): 281 s on 16 vCPUs (AMD EPYC).", "RPBE single point, with a search for lower electronic states, in the DFT code (108 atoms): 298 s on 16 vCPUs (AMD EPYC)."]}